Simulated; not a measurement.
{"formula": "FrOsF6", "space_group": "R-3m", "property": "orbital make-up of the electronic states", "method": {"name": "r²SCAN, with Löwdin's projections of the states", "program": "our DFT code", "known_error": "In our tests on 61 crystals, our DFT code and VASP agreed within 0.05 eV on a centre and 1 point on a share nine times in ten, but another choice of orbitals often changes a share by 10 to 60% of itself, and typically moves a centre by 0.1 eV, or by 0.3 for an early metal's d and 0.7 for a metal's p."}, "notes": ["Our DFT code projects the states on free atoms' orbitals, made orthogonal by Löwdin's method, and our own script averages over energy, so counts and shares are approximate.", "A shell's centre is the mean energy of the middle 80% of its filled states, over all its element's atoms, and its marks are the means around their 10% and 90% points. Its count includes its share of the bonds, so a formally empty shell has one too.", "What a shell has below the lowest energy that is counted, as in the 2s bands of N, O and F, is left out, so its count can be short.", "Energies are from the valence-band top, and states are counted down to −12 eV. A shell may have gaps between its marks, so its centre is a mean and needn't be a level. Weight in a distant band can pull a mark far out, and the centre too.", "The shares of the highest filled and the lowest empty state are means over any states that are degenerate with them. Those within 0.3 eV can differ, since a flatter band nearby can outweigh that state.", "The rest of the states lies in shells that aren't named, such as most elements' outer s, or in no orbital, as between the atoms. Most metals' empty p shells aren't projected on, so their neighbours' counts and shares take in part of that weight.", "These states are calculated without spin–orbit coupling, which would split Os 5d.", "The remaining notes are on the crystal's structure and ground state.", "Nearly all the compounds of Fr from which the hull is built are copies of like elements' compounds, so a missing competing phase is likelier than usual.", "With spin–orbit coupling a gap in r²SCAN is usually too narrow, so it needn't be nearer the real one than the gap without.", "The magnetic orders were compared without spin–orbit coupling, which is strong on Os, and can change which is lowest.", "r²SCAN can choose the wrong magnetic order, or give one to a crystal that really has none."], "caution": "The crystal's structure or ground state is in some doubt; see the notes after the results.", "structure": {"cell": {"a": 8.15, "c": 8.196}, "sites": [["Fr", "3a", 0, 0, 0], ["Os", "3b", 0, 0, 0.5], ["F", "18h", 0.1083, 0.8917, 0.6355]], "relaxed_in": "r²SCAN", "starting_structure": "a guess, made by putting other elements into another crystal's structure, with its cell estimated from like compounds, by learned potentials and a fit to DFT's volumes"}, "values": {"filled_shells": {"Os 5d": {"electrons_per_atom": 5.0, "centre_eV": -4.25, "lower_mark_eV": -6.7, "upper_mark_eV": 0.0}, "F 2p": {"electrons_per_atom": 5.5, "centre_eV": -3.84, "lower_mark_eV": -6.3, "upper_mark_eV": -2.3}}, "shares_within_0.3_eV_of_the_valence_band_top_percent": {"Os 5d": 53, "F 2p": 45, "the rest": 2}, "shares_within_0.3_eV_of_the_conduction_band_bottom_percent": {"Os 5d": 70, "F 2p": 28, "the rest": 2}, "shares_of_the_highest_filled_state_percent": {"Os 5d": 53, "F 2p": 45, "the rest": 2}, "shares_of_the_lowest_empty_state_percent": {"Os 5d": 70, "F 2p": 28, "the rest": 2}}, "ground_state": {"method": "r²SCAN", "program": "our DFT code", "energy_above_hull_meV_per_atom": 0, "magnetic_order": "antiferromagnetic"}, "notes_on_the_results": {"notes": ["The remaining notes are on the crystal's structure and ground state.", "Without a U, the gap in r²SCAN of a compound with moments on an open d shell can be several times too narrow."]}, "run_times": {"this_property": ["Our DFT code, r²SCAN single point with density of states (16 atoms, 4×4×4 k-mesh, 9×9×9 k-mesh for the density of states, spin-polarised): 21 s on 16 vCPUs (AMD EPYC)."]}}